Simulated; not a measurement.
{"formula": "MgAl4S7", "space_group": "Pmn2_1", "property": "effective masses", "method": {"name": "r²SCAN without spin–orbit coupling or phonons, as the bare bands' conductivity masses, averaged over each edge's carriers at 300 K", "program": "The DFT code and BoltzTraP2 26.3.1", "known_error": "In our tests against HSE06 with spin–orbit coupling, r²SCAN's mean masses were 8% off for the electrons of 12 semiconductors and 13% off for the holes of nine, which were mostly too light."}, "notes": ["A carrier's mass is the harmonic mean over directions.", "The distance to the next band is the least at one k-point, among the states within 0.1 eV of the edge.", "Coordinates of k are in the reciprocal axes of the conventional cell.", "The remaining notes are on the crystal's structure and ground state.", "The gap in r²SCAN is typically 20 to 30% too narrow, by our tests."], "structure": {"cell": {"a": 15.02, "b": 6.208, "c": 6.127}, "sites": [["Mg", "2a", 0, 0.0545, 0], ["Al", "4b", 0.1195, 0.6416, 0.1253], ["Al", "4b", 0.2465, 0.8507, 0.637], ["S", "2a", 0, 0.7845, 0.2869], ["S", "4b", 0.1146, 0.7602, 0.7809], ["S", "4b", 0.1187, 0.2899, 0.2061], ["S", "4b", 0.2436, 0.8026, 0.2633]], "relaxed_in": "r²SCAN", "starting_structure": "a guess, made by putting other elements into another crystal's structure, and relaxing or resizing it with learned potentials"}, "values": {"electron_mass_mₑ": 0.4, "electron_masses_by_direction_mₑ": {"along a": 0.29, "along b": 0.47, "along c": 0.53}, "electron_density_of_states_mass_mₑ": 0.4, "effective_density_of_conduction_states_at_300_K_per_cm3": 6.4e+18, "conduction_bottom_at": "Γ", "distance_to_the_next_conduction_band_eV": 0.33, "hole_mass_mₑ": 2.2, "hole_masses_by_direction_mₑ": {"along c": 0.83, "along a": 7.4, "along b": 30}, "hole_density_of_states_mass_mₑ": 6.3, "effective_density_of_valence_states_at_300_K_per_cm3": 4e+20, "valence_top_at": "near k = (0, 0.27, 0)", "distance_to_the_next_valence_band_eV": 0.0}, "ground_state": {"method": "r²SCAN", "program": "dft", "energy_above_hull_meV_per_atom": 83, "magnetic_order": "none"}, "run_times": {"this_property": ["r²SCAN single point with band energies, 6 runs (24 atoms, 18 k-points): from 13 s (bands at 27 k-points) to 56 s (bands at 320 k-points) on 16 vCPUs (AMD EPYC), summing to 3.8 min.", "r²SCAN single point with band energies (24 atoms, 18 k-points, bands at 1 k-point): 11 s on 4 vCPUs (AMD EPYC).", "BoltzTraP2, band interpolation and Boltzmann transport (24 atoms, 8 bands, 490 irreducible k-points): 13 s on 4 vCPUs (AMD EPYC).", "Together these used 62 vCPU-minutes."]}}